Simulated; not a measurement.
{"series": "Reactions of MoI4 in the gas: exchange at Mo–I", "what_changes": "the other molecule", "about": "These values are gathered from the members' own records, and the series may have further members that aren't given here. A pair of members is compared in the methods that have both. The methods disagree on it if two put it in opposite orders, each by more than any stated margin, and it's otherwise too close to tell if one is within that margin. Signs are counted likewise. A percentage is null where the mean size is within the margin. Agreement between methods doesn't show that they're right.", "quantities": [{"quantity": "the reaction's enthalpy at 298 K, in kJ/mol", "methods_and_checks": ["Single points in def2-TZVPD in PySCF, on ωB97X-D3(BJ) structures (or in a few cases ωB97X-V's) that the learned potential OrbMol-v2 proposed, with harmonic thermal terms. Each is one reaction of free molecules in the gas, which was listed by rule, and the pair may react faster in another way. Against measurements on small molecules, ωB97M-V missed three of our five marks. Its reaction enthalpies are off by 7 kJ/mol on average (8%) in 27 cases with no transition metal, which passed, and by 20 (24%) in 14 with one, which missed. Its 16 rates of abstraction are off threefold on average, which passed. Its 12 other rates are off twentyfold, and their changes between like cases by 106%, which missed. The worst are its only two of transition metals: Ti(NMe2)4 with NH3 is ten million times too slow, for no known reason, and Fe(CO)4 with H2, which changes spin, 20,000 times too fast. Its 20 activation energies are off by 7 kJ/mol (42%), which missed. In that order CCSD(T), which lacks that Ti case, is off by 6%, 16%, elevenfold, eightfold and 21%. Four more cases have no calculated rate. Nearly all the rates are of silanes and germanes, and none is of Mo, W, Ru, Rh or Ir, nor of an exchange between centres, a silylation, an addition to an oxo or a transfer of O."], "members": [{"member": "MoI4 + (CH3)2NNH2 → Mo(CH3N(CH3)NH)I3 + HI (MoI4 as a triplet) (Mo(CH3N(CH3)NH)I3 as a triplet)", "note": "Its own record has doubts.", "ωB97M-V": -22.0, "PW6B95-D3(BJ)": -2.3, "PBE0-D3(BJ)": -5.4, "r²SCAN-D4": -1.8}, {"member": "MoI4 + (CH3)3CNH2 → Mo((CH3)3CNH)I3 + HI (MoI4 as a triplet) (Mo((CH3)3CNH)I3 as a triplet)", "ωB97M-V": 9.0, "PW6B95-D3(BJ)": 27.3, "PBE0-D3(BJ)": 22.1, "r²SCAN-D4": 26.0}, {"member": "MoI4 + Al(C2H5)3 → Mo(C2H5)I3 + Al(C2H5)2I (MoI4 as a triplet) (Mo(C2H5)I3 as a triplet)", "ωB97M-V": -57.8, "PW6B95-D3(BJ)": -45.2, "PBE0-D3(BJ)": -49.8, "r²SCAN-D4": -43.6}, {"member": "MoI4 + Al(CH3)2Cl → MoClI3 + Al(CH3)2I (MoI4 as a triplet) (MoClI3 as a triplet)", "ωB97M-V": 18.1, "PW6B95-D3(BJ)": 24.4, "PBE0-D3(BJ)": 20.4, "r²SCAN-D4": 20.4}, {"member": "MoI4 + Al(CH3)3 → Mo(CH3)I3 + Al(CH3)2I (MoI4 as a triplet) (Mo(CH3)I3 as a triplet)", "ωB97M-V": -36.1, "PW6B95-D3(BJ)": -20.9, "PBE0-D3(BJ)": -28.2, "r²SCAN-D4": -27.3}, {"member": "MoI4 + Al(N(CH3)2)3 → Mo(N(CH3)2)I3 + Al(N(CH3)2)2I (MoI4 as a triplet) (Mo(N(CH3)2)I3 as a triplet)", "ωB97M-V": -59.7, "PW6B95-D3(BJ)": -43.5, "PBE0-D3(BJ)": -54.2, "r²SCAN-D4": -46.8}, {"member": "MoI4 + AlCl3 → MoClI3 + AlCl2I (MoI4 as a triplet) (MoClI3 as a triplet)", "ωB97M-V": 17.0, "PW6B95-D3(BJ)": 22.2, "PBE0-D3(BJ)": 19.0, "r²SCAN-D4": 19.6}, {"member": "MoI4 + AlH(CH3)2 → MoHI3 + Al(CH3)2I (MoI4 as a triplet) (MoHI3 as a triplet)", "ωB97M-V": -41.4, "PW6B95-D3(BJ)": -22.4, "PBE0-D3(BJ)": -29.7, "r²SCAN-D4": -28.9}, {"member": "MoI4 + AlH3 → MoHI3 + AlH2I (MoI4 as a triplet) (MoHI3 as a triplet)", "ωB97M-V": -31.8, "PW6B95-D3(BJ)": -13.7, "PBE0-D3(BJ)": -20.4, "r²SCAN-D4": -20.4}, {"member": "MoI4 + BCl3 → MoClI3 + BCl2I (MoI4 as a triplet) (MoClI3 as a triplet)", "ωB97M-V": 33.8, "PW6B95-D3(BJ)": 39.4, "PBE0-D3(BJ)": 36.9, "r²SCAN-D4": 34.6}, {"member": "MoI4 + BH3 → MoHI3 + BH2I (MoI4 as a triplet) (MoHI3 as a triplet)", "ωB97M-V": 46.3, "PW6B95-D3(BJ)": 62.1, "PBE0-D3(BJ)": 54.5, "r²SCAN-D4": 55.2}, {"member": "MoI4 + CH3CH(CH3)OH → Mo(CH3CH(CH3)O)I3 + HI (MoI4 as a triplet) (Mo(CH3CH(CH3)O)I3 as a triplet)", "ωB97M-V": 2.1, "PW6B95-D3(BJ)": 19.3, "PBE0-D3(BJ)": 19.1, "r²SCAN-D4": 13.5}, {"member": "MoI4 + CH3OH → Mo(CH3O)I3 + HI (MoI4 as a triplet) (Mo(CH3O)I3 as a triplet)", "ωB97M-V": 12.4, "PW6B95-D3(BJ)": 31.6, "PBE0-D3(BJ)": 29.7, "r²SCAN-D4": 20.2}, {"member": "MoI4 + H2O2 → Mo(OOH)I3 + HI (MoI4 as a triplet) (Mo(OOH)I3 as a triplet)", "ωB97M-V": 0.2, "PW6B95-D3(BJ)": 18.4, "PBE0-D3(BJ)": 18.3, "r²SCAN-D4": -0.3}, {"member": "MoI4 + HCOOH → Mo(HCOO)I3 + HI (MoI4 as a triplet) (Mo(HCOO)I3 as a triplet)", "ωB97M-V": 20.8, "PW6B95-D3(BJ)": 37.7, "PBE0-D3(BJ)": 40.8, "r²SCAN-D4": 28.8}, {"member": "MoI4 + HCl → MoClI3 + HI (MoI4 as a triplet) (MoClI3 as a triplet)", "note": "Its own record has doubts.", "ωB97M-V": 3.5, "PW6B95-D3(BJ)": 11.7, "PBE0-D3(BJ)": 11.1, "r²SCAN-D4": 6.0}, {"member": "MoI4 + HN(CH3)2 → Mo(N(CH3)2)I3 + HI (MoI4 as a triplet) (Mo(N(CH3)2)I3 as a triplet)", "ωB97M-V": 7.4, "PW6B95-D3(BJ)": 27.3, "PBE0-D3(BJ)": 21.1, "r²SCAN-D4": 21.3}, {"member": "MoI4 + N2H4 → Mo(NH2NH)I3 + HI (MoI4 as a triplet) (Mo(NH2NH)I3 as a triplet)", "ωB97M-V": -12.4, "PW6B95-D3(BJ)": 8.3, "PBE0-D3(BJ)": 3.9, "r²SCAN-D4": 3.1}, {"member": "MoI4 + Si2Cl6 → Mo(SiCl3)I3 + SiCl3I (MoI4 as a triplet) (Mo(SiCl3)I3 as a triplet)", "ωB97M-V": 6.0, "PW6B95-D3(BJ)": 17.1, "PBE0-D3(BJ)": 18.5, "r²SCAN-D4": 28.0}, {"member": "MoI4 + Si2H6 → Mo(SiH3)I3 + SiH3I (MoI4 as a triplet) (Mo(SiH3)I3 as a triplet)", "ωB97M-V": 12.3, "PW6B95-D3(BJ)": 29.8, "PBE0-D3(BJ)": 27.9, "r²SCAN-D4": 35.3}, {"member": "MoI4 + Si2H6 → MoHI3 + SiH3SiH2I (MoI4 as a triplet) (MoHI3 as a triplet)", "ωB97M-V": 39.4, "PW6B95-D3(BJ)": 58.0, "PBE0-D3(BJ)": 50.6, "r²SCAN-D4": 54.7}, {"member": "MoI4 + SiCl4 → MoClI3 + SiCl3I (MoI4 as a triplet) (MoClI3 as a triplet)", "ωB97M-V": 25.5, "PW6B95-D3(BJ)": 29.6, "PBE0-D3(BJ)": 26.8, "r²SCAN-D4": 27.4}, {"member": "MoI4 + SiH(CH3)3 → MoHI3 + SiI(CH3)3 (MoI4 as a triplet) (MoHI3 as a triplet)", "ωB97M-V": 18.2, "PW6B95-D3(BJ)": 39.3, "PBE0-D3(BJ)": 30.5, "r²SCAN-D4": 34.2}, {"member": "MoI4 + SiH2Cl2 → Mo(SiHCl2)I3 + HI (MoI4 as a triplet) (Mo(SiHCl2)I3 as a triplet)", "ωB97M-V": 83.1, "PW6B95-D3(BJ)": 92.0, "PBE0-D3(BJ)": 86.8, "r²SCAN-D4": 99.8}, {"member": "MoI4 + SiH2Cl2 → MoClI3 + SiH2ClI (MoI4 as a triplet) (MoClI3 as a triplet)", "ωB97M-V": 22.3, "PW6B95-D3(BJ)": 27.5, "PBE0-D3(BJ)": 23.8, "r²SCAN-D4": 23.4}, {"member": "MoI4 + SiH2Cl2 → MoHI3 + SiHCl2I (MoI4 as a triplet) (MoHI3 as a triplet)", "ωB97M-V": 43.3, "PW6B95-D3(BJ)": 61.7, "PBE0-D3(BJ)": 54.4, "r²SCAN-D4": 57.1}, {"member": "MoI4 + SiH3N(CH3)2 → Mo(N(CH3)2)I3 + SiH3I (MoI4 as a triplet) (Mo(N(CH3)2)I3 as a triplet)", "ωB97M-V": -18.5, "PW6B95-D3(BJ)": -3.6, "PBE0-D3(BJ)": -13.2, "r²SCAN-D4": -9.0}, {"member": "MoI4 + SiH4 → Mo(SiH3)I3 + HI (MoI4 as a triplet) (Mo(SiH3)I3 as a triplet)", "ωB97M-V": 91.5, "PW6B95-D3(BJ)": 105.5, "PBE0-D3(BJ)": 98.0, "r²SCAN-D4": 108.7}, {"member": "MoI4 + SiHCl3 → Mo(SiCl3)I3 + HI (MoI4 as a triplet) (Mo(SiCl3)I3 as a triplet)", "ωB97M-V": 79.1, "PW6B95-D3(BJ)": 86.2, "PBE0-D3(BJ)": 81.8, "r²SCAN-D4": 96.0}, {"member": "MoI4 + TiCl4 → MoClI3 + TiCl3I (MoI4 as a triplet) (MoClI3 as a triplet)", "note": "Its own record has doubts.", "ωB97M-V": 18.0, "PW6B95-D3(BJ)": 19.4, "PBE0-D3(BJ)": 18.6, "r²SCAN-D4": 16.9}, {"member": "MoI4 + Zn(C2H5)2 → Mo(C2H5)I3 + Zn(C2H5)I (MoI4 as a triplet) (Mo(C2H5)I3 as a triplet)", "note": "Its own record has doubts.", "ωB97M-V": -74.0, "PW6B95-D3(BJ)": -61.0, "PBE0-D3(BJ)": -64.7, "r²SCAN-D4": -57.4}], "agreement": {"margin": 4.0, "all methods": {"on_each_member's_sign": {"agree": 25, "disagree": 1, "too_close_to_tell": 5}, "on_each_pair's_order": {"agree": 379, "disagree": 27, "too_close_to_tell": 59}}, "PW6B95-D3(BJ) against ωB97M-V": {"on_each_member's_sign": {"agree": 25, "disagree": 1, "too_close_to_tell": 5}, "on_each_pair's_order": {"agree": 401, "disagree": 14, "too_close_to_tell": 50}, "mean_difference": 13.8, "mean_absolute_difference_as_percent_of_the_mean_size": 44.4, "mean_absolute_difference_in_changes_between_members_as_percent_of_their_mean_size": 14.8}, "PBE0-D3(BJ) against ωB97M-V": {"on_each_member's_sign": {"agree": 27, "disagree": 0, "too_close_to_tell": 4}, "on_each_pair's_order": {"agree": 395, "disagree": 10, "too_close_to_tell": 60}, "mean_difference": 9.46, "mean_absolute_difference_as_percent_of_the_mean_size": 30.5, "mean_absolute_difference_in_changes_between_members_as_percent_of_their_mean_size": 15.1}, "r²SCAN-D4 against ωB97M-V": {"on_each_member's_sign": {"agree": 26, "disagree": 0, "too_close_to_tell": 5}, "on_each_pair's_order": {"agree": 394, "disagree": 17, "too_close_to_tell": 54}, "mean_difference": 10.9, "mean_absolute_difference_as_percent_of_the_mean_size": 35.5, "mean_absolute_difference_in_changes_between_members_as_percent_of_their_mean_size": 17.9}}}, {"quantity": "the enthalpy of the fastest path's highest saddle over the free reactants at 298 K, in kJ/mol", "methods_and_checks": ["Single points in def2-TZVPD in PySCF, on ωB97X-D3(BJ) structures (or in a few cases ωB97X-V's) that the learned potential OrbMol-v2 proposed, with harmonic thermal terms. Each is one reaction of free molecules in the gas, which was listed by rule, and the pair may react faster in another way. Against measurements on small molecules, ωB97M-V missed three of our five marks. Its reaction enthalpies are off by 7 kJ/mol on average (8%) in 27 cases with no transition metal, which passed, and by 20 (24%) in 14 with one, which missed. Its 16 rates of abstraction are off threefold on average, which passed. Its 12 other rates are off twentyfold, and their changes between like cases by 106%, which missed. The worst are its only two of transition metals: Ti(NMe2)4 with NH3 is ten million times too slow, for no known reason, and Fe(CO)4 with H2, which changes spin, 20,000 times too fast. Its 20 activation energies are off by 7 kJ/mol (42%), which missed. In that order CCSD(T), which lacks that Ti case, is off by 6%, 16%, elevenfold, eightfold and 21%. Four more cases have no calculated rate. Nearly all the rates are of silanes and germanes, and none is of Mo, W, Ru, Rh or Ir, nor of an exchange between centres, a silylation, an addition to an oxo or a transfer of O."], "members": [{"member": "MoI4 + (CH3)2NNH2 → Mo(CH3N(CH3)NH)I3 + HI (MoI4 as a triplet) (Mo(CH3N(CH3)NH)I3 as a triplet)", "note": "Its own record has doubts.", "ωB97M-V": -5.1, "PW6B95-D3(BJ)": 5.6, "PBE0-D3(BJ)": -9.4, "r²SCAN-D4": -1.8}, {"member": "MoI4 + (CH3)3CNH2 → Mo((CH3)3CNH)I3 + HI (MoI4 as a triplet) (Mo((CH3)3CNH)I3 as a triplet)", "ωB97M-V": 42.8, "PW6B95-D3(BJ)": 45.9, "PBE0-D3(BJ)": 30.9, "r²SCAN-D4": 33.8}, {"member": "MoI4 + BCl3 → MoClI3 + BCl2I (MoI4 as a triplet) (MoClI3 as a triplet)", "ωB97M-V": 34.1, "PW6B95-D3(BJ)": 34.1, "PBE0-D3(BJ)": 31.3, "r²SCAN-D4": 47.1}, {"member": "MoI4 + CH3CH(CH3)OH → Mo(CH3CH(CH3)O)I3 + HI (MoI4 as a triplet) (Mo(CH3CH(CH3)O)I3 as a triplet)", "ωB97M-V": 11.3, "PW6B95-D3(BJ)": 21.7, "PBE0-D3(BJ)": 14.5, "r²SCAN-D4": 16.2}, {"member": "MoI4 + CH3OH → Mo(CH3O)I3 + HI (MoI4 as a triplet) (Mo(CH3O)I3 as a triplet)", "ωB97M-V": 21.0, "PW6B95-D3(BJ)": 31.8, "PBE0-D3(BJ)": 25.2, "r²SCAN-D4": 24.2}, {"member": "MoI4 + H2O2 → Mo(OOH)I3 + HI (MoI4 as a triplet) (Mo(OOH)I3 as a triplet)", "ωB97M-V": 22.6, "PW6B95-D3(BJ)": 30.6, "PBE0-D3(BJ)": 26.5, "r²SCAN-D4": 15.8}, {"member": "MoI4 + HCOOH → Mo(HCOO)I3 + HI (MoI4 as a triplet) (Mo(HCOO)I3 as a triplet)", "ωB97M-V": 29.1, "PW6B95-D3(BJ)": 38.2, "PBE0-D3(BJ)": 34.5, "r²SCAN-D4": 36.1}, {"member": "MoI4 + HCl → MoClI3 + HI (MoI4 as a triplet) (MoClI3 as a triplet)", "note": "Its own record has doubts.", "ωB97M-V": 46.0, "PW6B95-D3(BJ)": 42.6, "PBE0-D3(BJ)": 34.4, "r²SCAN-D4": 39.3}, {"member": "MoI4 + HN(CH3)2 → Mo(N(CH3)2)I3 + HI (MoI4 as a triplet) (Mo(N(CH3)2)I3 as a triplet)", "ωB97M-V": 30.2, "PW6B95-D3(BJ)": 39.5, "PBE0-D3(BJ)": 19.3, "r²SCAN-D4": 15.7}, {"member": "MoI4 + N2H4 → Mo(NH2NH)I3 + HI (MoI4 as a triplet) (Mo(NH2NH)I3 as a triplet)", "ωB97M-V": -12.7, "PW6B95-D3(BJ)": -3.1, "PBE0-D3(BJ)": -21.3, "r²SCAN-D4": -23.3}, {"member": "MoI4 + Si2H6 → MoHI3 + SiH3SiH2I (MoI4 as a triplet) (MoHI3 as a triplet)", "ωB97M-V": 70.8, "PW6B95-D3(BJ)": 57.6, "PBE0-D3(BJ)": 55.7, "r²SCAN-D4": 74.7}, {"member": "MoI4 + SiCl4 → MoClI3 + SiCl3I (MoI4 as a triplet) (MoClI3 as a triplet)", "ωB97M-V": 106.6, "PW6B95-D3(BJ)": 93.3, "PBE0-D3(BJ)": 92.3, "r²SCAN-D4": 111.7}, {"member": "MoI4 + SiH(CH3)3 → MoHI3 + SiI(CH3)3 (MoI4 as a triplet) (MoHI3 as a triplet)", "ωB97M-V": 68.4, "PW6B95-D3(BJ)": 60.6, "PBE0-D3(BJ)": 58.4, "r²SCAN-D4": 79.3}, {"member": "MoI4 + SiH2Cl2 → Mo(SiHCl2)I3 + HI (MoI4 as a triplet) (Mo(SiHCl2)I3 as a triplet)", "ωB97M-V": 117.9, "PW6B95-D3(BJ)": 102.2, "PBE0-D3(BJ)": 91.3, "r²SCAN-D4": 102.8}, {"member": "MoI4 + SiH2Cl2 → MoClI3 + SiH2ClI (MoI4 as a triplet) (MoClI3 as a triplet)", "ωB97M-V": 82.2, "PW6B95-D3(BJ)": 72.7, "PBE0-D3(BJ)": 70.3, "r²SCAN-D4": 86.7}, {"member": "MoI4 + SiH2Cl2 → MoHI3 + SiHCl2I (MoI4 as a triplet) (MoHI3 as a triplet)", "ωB97M-V": 84.2, "PW6B95-D3(BJ)": 68.5, "PBE0-D3(BJ)": 70.0, "r²SCAN-D4": 87.0}, {"member": "MoI4 + SiH3N(CH3)2 → Mo(N(CH3)2)I3 + SiH3I (MoI4 as a triplet) (Mo(N(CH3)2)I3 as a triplet)", "ωB97M-V": 17.6, "PW6B95-D3(BJ)": 18.4, "PBE0-D3(BJ)": 15.4, "r²SCAN-D4": 36.7}, {"member": "MoI4 + SiH4 → Mo(SiH3)I3 + HI (MoI4 as a triplet) (Mo(SiH3)I3 as a triplet)", "ωB97M-V": 123.3, "PW6B95-D3(BJ)": 122.0, "PBE0-D3(BJ)": 113.2, "r²SCAN-D4": 133.1}, {"member": "MoI4 + SiHCl3 → Mo(SiCl3)I3 + HI (MoI4 as a triplet) (Mo(SiCl3)I3 as a triplet)", "ωB97M-V": 132.2, "PW6B95-D3(BJ)": 112.1, "PBE0-D3(BJ)": 102.2, "r²SCAN-D4": 114.0}, {"member": "MoI4 + TiCl4 → MoClI3 + TiCl3I (MoI4 as a triplet) (MoClI3 as a triplet)", "note": "Its own record has doubts.", "ωB97M-V": 15.4, "PW6B95-D3(BJ)": 0.6, "PBE0-D3(BJ)": 7.8, "r²SCAN-D4": 30.8}, {"member": "MoI4 + Zn(C2H5)2 → Mo(C2H5)I3 + Zn(C2H5)I (MoI4 as a triplet) (Mo(C2H5)I3 as a triplet)", "note": "Its own record has doubts.", "ωB97M-V": -15.5, "PW6B95-D3(BJ)": -24.6, "PBE0-D3(BJ)": -19.2, "r²SCAN-D4": -6.1}], "agreement": {"margin": 4.0, "all methods": {"on_each_member's_sign": {"agree": 18, "disagree": 1, "too_close_to_tell": 2}, "on_each_pair's_order": {"agree": 173, "disagree": 17, "too_close_to_tell": 20}}, "PW6B95-D3(BJ) against ωB97M-V": {"on_each_member's_sign": {"agree": 18, "disagree": 1, "too_close_to_tell": 2}, "on_each_pair's_order": {"agree": 192, "disagree": 4, "too_close_to_tell": 14}, "mean_difference": -2.48, "mean_absolute_difference_as_percent_of_the_mean_size": 18.0, "mean_absolute_difference_in_changes_between_members_as_percent_of_their_mean_size": 23.8}, "PBE0-D3(BJ) against ωB97M-V": {"on_each_member's_sign": {"agree": 21, "disagree": 0}, "on_each_pair's_order": {"agree": 189, "disagree": 4, "too_close_to_tell": 17}, "mean_difference": -8.53, "mean_absolute_difference_as_percent_of_the_mean_size": 19.5, "mean_absolute_difference_in_changes_between_members_as_percent_of_their_mean_size": 19.9}, "r²SCAN-D4 against ωB97M-V": {"on_each_member's_sign": {"agree": 20, "disagree": 0, "too_close_to_tell": 1}, "on_each_pair's_order": {"agree": 181, "disagree": 10, "too_close_to_tell": 19}, "mean_difference": 1.5, "mean_absolute_difference_as_percent_of_the_mean_size": 17.7, "mean_absolute_difference_in_changes_between_members_as_percent_of_their_mean_size": 23.4}}}]}